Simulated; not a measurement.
{"series": "Adsorption of the hydrides of Si, P, S and Cl on bare monoclinic HfO₂(001), beyond DFT", "what_changes": "the element", "about": "These values are gathered from the members' own records, and the series may have further members that aren't given here. A pair of members is compared in the methods that have both. The methods disagree on it if two put it in opposite orders, each by more than any stated margin, and it's otherwise too close to tell if one is within that margin. Signs are counted likewise. A percentage is null where the mean size is within the margin. Agreement between methods doesn't show that they're right.", "quantities": [{"quantity": "adsorption energy, in eV", "methods_and_checks": ["Plane-wave PAW DFT, with one adsorbate in a periodic slab's cell. A learned potential proposed the poses, r²SCAN+rVV10 relaxed the best, and the other functionals took its lowest structure, which they relaxed again on metals and left as it was elsewhere, so another form may be lower in them. Each value is for the lowest structure found in which the adsorbate stays whole, counted from the clean slab and the free adsorbate, and is negative for binding. A member that reacted in every start, or in effect in its lowest structure, is missing. Reactions weren't searched for and no barrier was calculated, so a member with no remark on a lower product may be only metastable too. Members can also differ in their cell, as each one's coverage shows, and unlike surfaces in their slab's thickness and in how fully they're ended. The methods beyond DFT are single points on r²SCAN+rVV10's structures. The RPA takes the whole slab and PBEsol's orbitals, and rSE adds renormalised single excitations. A CCSD(T)-corrected value is RPA+rSE's on the slab, or failing that r²SCAN+rVV10's, plus CCSD(T)'s difference from it on a capped cluster."], "members": [{"member": "SiH4", "note": "0.9 per nm²; Si bonded to the surface's O at 1.68 Å, with 1 Hf–O bond of the slab opened; counted from a metastable form of the clean slab; the search also met a lower product of a reaction, at -1.99 eV in r²SCAN+rVV10; in r²SCAN+rVV10 its class is unchecked against measurements; in RPA+rSE its class is unchecked against measurements", "RPA+rSE": -1.49, "RPA": -1.34, "r²SCAN+rVV10": -1.62, "rev-vdW-DF2": -1.21, "RPBE-D3": -0.99, "HSE06-D3": -1.75, "ωB97M-V": -1.51}, {"member": "H2S", "note": "0.9 per nm²; S bonded to the surface's Hf at 2.75 Å, hydrogen-bonded; counted from a metastable form of the clean slab; the search also met a lower product of a reaction, at -2.41 eV in r²SCAN+rVV10; in r²SCAN+rVV10 its class is unchecked against measurements; in RPA+rSE its class is unchecked against measurements", "RPA+rSE": -1.07, "RPA": -0.89, "r²SCAN+rVV10": -1.07, "rev-vdW-DF2": -0.92, "RPBE-D3": -0.79, "HSE06-D3": -1.1, "ωB97M-V": -1.0}], "agreement": {"margin": 0.05, "all methods": {"on_each_member's_sign": {"agree": 2, "disagree": 0}, "on_each_pair's_order": {"agree": 1, "disagree": 0}}, "RPA against RPA+rSE": {"on_each_member's_sign": {"agree": 2, "disagree": 0}, "on_each_pair's_order": {"agree": 1, "disagree": 0}, "mean_difference": 0.165, "mean_absolute_difference_as_percent_of_the_mean_size": 12.9, "mean_absolute_difference_in_changes_between_members_as_percent_of_their_mean_size": 7.1}, "r²SCAN+rVV10 against RPA+rSE": {"on_each_member's_sign": {"agree": 2, "disagree": 0}, "on_each_pair's_order": {"agree": 1, "disagree": 0}, "mean_difference": -0.065, "mean_absolute_difference_as_percent_of_the_mean_size": 5.1, "mean_absolute_difference_in_changes_between_members_as_percent_of_their_mean_size": 31.0}, "rev-vdW-DF2 against RPA+rSE": {"on_each_member's_sign": {"agree": 2, "disagree": 0}, "on_each_pair's_order": {"agree": 1, "disagree": 0}, "mean_difference": 0.215, "mean_absolute_difference_as_percent_of_the_mean_size": 16.8, "mean_absolute_difference_in_changes_between_members_as_percent_of_their_mean_size": 31.0}, "RPBE-D3 against RPA+rSE": {"on_each_member's_sign": {"agree": 2, "disagree": 0}, "on_each_pair's_order": {"agree": 1, "disagree": 0}, "mean_difference": 0.39, "mean_absolute_difference_as_percent_of_the_mean_size": 30.5, "mean_absolute_difference_in_changes_between_members_as_percent_of_their_mean_size": 52.4}, "HSE06-D3 against RPA+rSE": {"on_each_member's_sign": {"agree": 2, "disagree": 0}, "on_each_pair's_order": {"agree": 1, "disagree": 0}, "mean_difference": -0.145, "mean_absolute_difference_as_percent_of_the_mean_size": 11.3, "mean_absolute_difference_in_changes_between_members_as_percent_of_their_mean_size": 54.8}, "ωB97M-V against RPA+rSE": {"on_each_member's_sign": {"agree": 2, "disagree": 0}, "on_each_pair's_order": {"agree": 1, "disagree": 0}, "mean_difference": 0.025, "mean_absolute_difference_as_percent_of_the_mean_size": 3.5, "mean_absolute_difference_in_changes_between_members_as_percent_of_their_mean_size": 21.4}}}]}